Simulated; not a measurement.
{"series": "Adsorption of compounds of Hf on amorphous Al₂O₃ with 7.2 OH per nm²", "what_changes": "the ligands", "about": "These values are gathered from the members' own records, and the series may have further members that aren't given here. A pair of members is compared in the methods that have both. The methods disagree on it if two put it in opposite orders, each by more than any stated margin, and it's otherwise too close to tell if one is within that margin. Signs are counted likewise. A percentage is null where the mean size is within the margin. Agreement between methods doesn't show that they're right.", "quantities": [{"quantity": "adsorption energy, in eV", "methods_and_checks": ["Plane-wave PAW DFT, with one adsorbate in a periodic slab's cell. A learned potential proposed the poses, r²SCAN+rVV10 relaxed the best, and the other functionals took its lowest structure, which they relaxed again on metals and left as it was elsewhere, so another form may be lower in them. Each value is for the lowest structure found in which the adsorbate stays whole, counted from the clean slab and the free adsorbate, and is negative for binding. A member that reacted in every start, or in effect in its lowest structure, is missing. Reactions weren't searched for and no barrier was calculated, so a member with no remark on a lower product may be only metastable too. Members can also differ in their cell, as each one's coverage shows, and unlike surfaces in their slab's thickness and in how fully they're ended."], "members": [{"member": "HfF4", "note": "0.9 per nm²; Hf bonded to the surface's O at 2.29 Å, with 1 O–H bond of the slab opened; counted from a metastable form of the clean slab; its class is unchecked against measurements", "r²SCAN+rVV10": -2.96, "rev-vdW-DF2": -2.42, "RPBE-D3": -2.01, "HSE06-D3": -2.82, "ωB97M-V": -2.98}, {"member": "HfCl4", "note": "0.9 per nm²; Hf bonded to the surface's O at 2.19 Å, hydrogen-bonded, with 1 O–H bond of the slab opened; counted from a metastable form of the clean slab; its class is unchecked against measurements", "r²SCAN+rVV10": -2.61, "rev-vdW-DF2": -2.15, "RPBE-D3": -1.84, "HSE06-D3": -2.77, "ωB97M-V": -2.84}, {"member": "HfBr4", "note": "0.9 per nm²; Hf bonded to the surface's O at 2.19 Å, hydrogen-bonded, with 1 O–H bond of the slab opened; counted from a metastable form of the clean slab; its class is unchecked against measurements", "r²SCAN+rVV10": -2.47, "rev-vdW-DF2": -2.01, "RPBE-D3": -1.83, "HSE06-D3": -2.76, "ωB97M-V": -2.75}, {"member": "HfI4", "note": "0.9 per nm²; Hf bonded to the surface's O at 2.14 Å, hydrogen-bonded, with 1 O–H bond of the slab opened; counted from a metastable form of the clean slab; its class is unchecked against measurements", "r²SCAN+rVV10": -2.39, "rev-vdW-DF2": -1.97, "RPBE-D3": -1.8, "HSE06-D3": -2.93, "ωB97M-V": -2.79}, {"member": "Hf(OMe)4", "note": "0.9 per nm²; Hf bonded to the surface's O at 2.19 Å, hydrogen-bonded, with 1 Hf–O bond much stretched, with 1 Al–O and 1 O–H bonds of the slab opened; counted from a metastable form of the clean slab; counted from the monomer, though its vapour can be largely dimers; its class is unchecked against measurements; its own record has a doubt", "r²SCAN+rVV10": -2.99, "rev-vdW-DF2": -2.45, "RPBE-D3": -2.15, "HSE06-D3": -2.82, "ωB97M-V": -3.08}, {"member": "HfCp2Cl2", "note": "0.9 per nm²; Hf bonded to the surface's O at 2.14 Å, hydrogen-bonded; counted from a metastable form of the clean slab; its class is unchecked against measurements", "r²SCAN+rVV10": -1.4, "rev-vdW-DF2": -1.2, "RPBE-D3": -1.23, "HSE06-D3": -1.53, "ωB97M-V": -1.53}, {"member": "HfCp2Me2", "note": "0.9 per nm²; no bond to the surface; counted from a metastable form of the clean slab; its class is unchecked against measurements", "r²SCAN+rVV10": -1.02, "rev-vdW-DF2": -0.88, "RPBE-D3": -1.0, "HSE06-D3": -1.17, "ωB97M-V": -1.12}, {"member": "Hf(OEt)4", "note": "0.5 per nm²; Hf bonded to the surface's O at 2.32 Å, with 1 O–H bond of the slab opened; counted from a metastable form of the clean slab; counted from the monomer, though its vapour can be largely dimers; its class is unchecked against measurements", "r²SCAN+rVV10": -2.85, "rev-vdW-DF2": -2.36, "RPBE-D3": -2.19, "HSE06-D3": -2.74, "ωB97M-V": -2.95}, {"member": "Hf(MeCp)2Me(OMe)", "note": "0.5 per nm²; Hf bonded to the surface's O at 2.22 Å, with 1 Al–O bond of the slab opened; counted from a metastable form of the clean slab; its class is unchecked against measurements", "r²SCAN+rVV10": -1.52, "rev-vdW-DF2": -1.24, "RPBE-D3": -1.27, "HSE06-D3": -1.6, "ωB97M-V": -1.68}, {"member": "Hf(OiPr)4", "note": "0.5 per nm²; O bonded to the surface's Al at 1.84 Å; counted from a metastable form of the clean slab; counted from the monomer, though its vapour can be largely dimers; its class is unchecked against measurements", "r²SCAN+rVV10": -2.72, "rev-vdW-DF2": -2.28, "RPBE-D3": -2.14, "HSE06-D3": -2.65, "ωB97M-V": -2.86}, {"member": "Hf(NEtMe)4", "note": "0.5 per nm²; N bonded to the surface's Al at 1.97 Å, hydrogen-bonded; counted from a metastable form of the clean slab; the search also met a lower product of a reaction, at -2.56 eV in r²SCAN+rVV10; its class is unchecked against measurements", "r²SCAN+rVV10": -1.91, "rev-vdW-DF2": -1.59, "RPBE-D3": -1.8, "HSE06-D3": -1.91, "ωB97M-V": -2.08}, {"member": "Hf(OtBu)4", "note": "0.5 per nm²; Hf bonded to the surface's O at 2.33 Å, with 1 Hf–O bond much stretched, with 1 Al–O bond of the slab opened; counted from a metastable form of the clean slab; its class is unchecked against measurements; its own record has a doubt", "r²SCAN+rVV10": -2.14, "rev-vdW-DF2": -1.65, "RPBE-D3": -1.65, "HSE06-D3": -2.08, "ωB97M-V": -2.38}, {"member": "Hf(NEt2)4", "note": "0.5 per nm²; Hf bonded to the surface's O at 2.31 Å, hydrogen-bonded; counted from a metastable form of the clean slab; the search also met a lower product of a reaction, at -2.52 eV in r²SCAN+rVV10; its class is unchecked against measurements", "r²SCAN+rVV10": -1.46, "rev-vdW-DF2": -1.09, "RPBE-D3": -1.22, "HSE06-D3": -1.51, "ωB97M-V": -1.55}], "agreement": {"margin": 0.05, "all methods": {"on_each_member's_sign": {"agree": 13, "disagree": 0}, "on_each_pair's_order": {"agree": 52, "disagree": 12, "too_close_to_tell": 14}}, "rev-vdW-DF2 against r²SCAN+rVV10": {"on_each_member's_sign": {"agree": 13, "disagree": 0}, "on_each_pair's_order": {"agree": 74, "disagree": 1, "too_close_to_tell": 3}, "mean_difference": 0.396, "mean_absolute_difference_as_percent_of_the_mean_size": 18.1, "mean_absolute_difference_in_changes_between_members_as_percent_of_their_mean_size": 18.6}, "RPBE-D3 against r²SCAN+rVV10": {"on_each_member's_sign": {"agree": 13, "disagree": 0}, "on_each_pair's_order": {"agree": 62, "disagree": 3, "too_close_to_tell": 13}, "mean_difference": 0.485, "mean_absolute_difference_as_percent_of_the_mean_size": 22.2, "mean_absolute_difference_in_changes_between_members_as_percent_of_their_mean_size": 45.1}, "HSE06-D3 against r²SCAN+rVV10": {"on_each_member's_sign": {"agree": 13, "disagree": 0}, "on_each_pair's_order": {"agree": 63, "disagree": 8, "too_close_to_tell": 7}, "mean_difference": -0.0654, "mean_absolute_difference_as_percent_of_the_mean_size": 6.9, "mean_absolute_difference_in_changes_between_members_as_percent_of_their_mean_size": 28.2}, "ωB97M-V against r²SCAN+rVV10": {"on_each_member's_sign": {"agree": 13, "disagree": 0}, "on_each_pair's_order": {"agree": 72, "disagree": 0, "too_close_to_tell": 6}, "mean_difference": -0.165, "mean_absolute_difference_as_percent_of_the_mean_size": 7.6, "mean_absolute_difference_in_changes_between_members_as_percent_of_their_mean_size": 14.4}}}]}